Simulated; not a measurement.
{"film": "amorphous In–Ga–Zn oxide (In:Ga:Zn = 1:3:2)", "defect": "one added O", "series": "Added O atoms in amorphous In–Ga–Zn oxide (In:Ga:Zn = 1:3:2), from site to site", "method": "Plane-wave PAW DFT in our DFT code, at the one k-point (¼, ¼, ¼) and at the film's own fixed lattice. r²SCAN found the structures, with the middle of a smooth cutoff at 330 eV in the searches and then at 540 eV. HSE06, DD-PBE0 and HISS are single points at those structures, at 510 eV. DD-PBE0 has 1/ε∞ = 0.294 of exact exchange, by the film's calculated ε∞, and HISS is a double range-separated hybrid. An even number of electrons was relaxed without spin, and then tested for a lower magnetic state in r²SCAN, but in the hybrids only at a peroxide's saddles with a narrow gap. \"HSE06, relaxed\" is no single point, but has each structure converged again in HSE06. At each charge DFT relaxed starting structures about the site. Where a first round of those gave a form of the wanted sort, with an even number of electrons, a learned potential proposed more. The lowest form of that sort was taken, which needn't be the lowest in the cell. Where hops were searched, it then settled, step by step, into any lower minimum that it reaches with its charge kept, either over less than 0.2 eV or, if that minimum is no hop away, by a way no higher than its lowest hop. The film wasn't annealed about it. At −2 the added O is an oxide ion like the rest, and is taken to be the one that is left over when all O are matched to the perfect film's sites by the least movement. At 0 two O are bonded, as a peroxide. The first starts lay within about 3.5 Å of the chosen O, and were followed wherever they relaxed to. The charge −1, which has one hole within 4.2 Å of the added O, was searched from their forms. A single hole counts as trapped if two atoms have at least 0.45 of its spin in r²SCAN, by Hirshfeld's moments. r²SCAN tends to spread a hole, and to distort the film too little about it. It may find none where a hybrid would, and the hybrids' single points may bind one too weakly. That, or a missed form, would make the correlation energy U too low. So a hole was also relaxed in HSE06 directly, with the metals pushed back from one O near the defect, and the spin set there. It began from r²SCAN's lowest minimum, or from the form with no hole, and r²SCAN's starts may include its result. In \"HSE06, relaxed\", levels and comparisons between sites take the lower of the two forms, unless that hole went over 4.2 Å away. Where it's over 0.1 eV the lower, those comparisons leave out the other methods' values that involve this charge, as a film's means always do. They leave out those values in every method where HSE06's hole didn't stay at the defect, and r²SCAN's lies over 0.2 eV above one that spread or went elsewhere. A hop moves the defect by over 1.5 Å, or changes which anions are bonded to each other. It keeps its charge all the way, and in r²SCAN has a barrier back of at least 0.15 eV. Ways on which the charge leaves for a band weren't aimed at, and don't count. An oxide ion often moves by pushing on the next, so any O within 3 Å of it may make that move. But where the spare's own place moves no more than 1.5 Å, it's called a rearrangement, and isn't ranked among the ion's hops. A peroxide's paths were searched without spin, so a lower one on which its two holes part would be missed. A hop's barrier is r²SCAN's highest saddle over the start, with no zero-point energy or correction for images. Where it has several, those within 0.1 eV of that one were tested too, and some lower ones, as where its prefactor is large. So was every saddle at which a peroxide's bond is over 1.6 Å long, or shared with a third O, as the hybrids raise those. Its rate adds the waiting time over any of them that lengthens the wait by a quarter or more in some method. An untested one may still be the slowest. A rate is along that one way, and counts no time in any minimum but the start. A hop's end may fall further. A single hop may be undone, so these aren't the activation energies of diffusion. Climbing-image nudged elastic bands (NEBs) ran towards the likeliest neighbouring minima. A saddle was sought at each hump, and any that converged was relaxed down both sides, until saddles, or NEBs with no hump, joined the two ends, or a few rounds had run. The lowest hops found are given, with each sort of end in turn. Rates are from harmonic transition-state theory with quantum modes and no thermal expansion, times Skodje and Truhlar's tunnelling factor for a parabolic barrier. A prefactor is one saddle's rate divided by exp(−barrier/kT), so it includes the zero-point energy, which the barrier leaves out. Every method's rate has r²SCAN's prefactor, in which any other mode within 15 cm⁻¹ of zero counts as 15. The modes are the whole cell's, at the lower cutoff. Structures and charges are r²SCAN's. A way that was still unjoined after a few rounds of NEBs was dropped, unless those put it under every joined hop, in which case more were run. In, Ga and Zn count as bonded to O, F or N within 2.65, 2.35 and 2.5 Å, and to Cl within 0.35 more. Two anions are bonded within 2.1 Å, or 2.3 with Cl. A metal's count of O leaves out an added O₂. Its bond to O is broken or made if it passes that length by 0.15 Å on both sides.", "film's_making": "The film is modelled by 8 cubic, periodic and stoichiometric cells of 168 atoms, with no surface and no hydrogen of their own. A learned potential cooled each from a melt, at 10 K/ps from 1,900 to 700 K, at no pressure. r²SCAN relaxed the cells to zero pressure, though a cube keeps a shear stress of about 1 GPa, and aged them: it put a vacancy (neutral, and +2) or a proton at each O, or a hydride beside each metal atom, relaxed, undid that and relaxed again, and kept any form that was over 0.04 eV lower with no O–O or metal–metal bond. A wider search can still find lower ones. A sputtered or ALD film isn't made so, and its structure may differ.", "known_errors": "At 14 sites of seven such defects in two compositions, r²SCAN's search was repeated with about twice the starts and paths. Two, of F and Cl in an O's place, found lower starts and hadn't ended. Of the others' 14 lowest barriers, eight stayed within 0.05 eV, and six fell, by 3 to 23%, so a lower hop is often missed. Converged again in cells four times as large, in r²SCAN at the lower cutoff, 13 barriers moved by 0.06 eV (root mean square; 4% of their mean), and one of them by about 20%. Another, which moves 26 atoms, didn't converge there. At the same structures, 94 r²SCAN barriers, none of them O₂'s, differed in VASP by 0.05 eV (root mean square; 4% of their mean), and the oxide ion's by 9%. Against the RPA at the same structures, 131 barriers of F, Cl, N₂ and the oxide ion differed by 8% in r²SCAN, 4% in HSE06, 5% in DD-PBE0 and 14% in HISS (root mean squares, over their mean of 1.3 eV). But 31 of a peroxide were on average 5% under the RPA's in r²SCAN, and 28% over it in HSE06, 33% in DD-PBE0 and 55% in HISS. These defects' prefactors weren't tested, and nor was the harmonic approximation.", "lab_check": "We know of no measured barrier or rate that is surely this defect's, so these values are unchecked.", "cell": {"atoms": "In12 Ga36 Zn24 O96", "side_Å": 12.82, "film's_density_g/cm³": 5.48}, "site": "cell 1, site 145, an O that was chosen at random, apart from its cell's others", "charges": [{"charge": "−2", "start": {"it_is": "an oxide ion", "its_anions": [{"atom": "O", "its_metals_(and_how_many_O_each_has)": "Ga at 1.86 Å (5 O), Zn at 1.94 Å (4 O), Zn at 2.02 Å (4 O), Zn at 2.43 Å (6 O)", "Bader_charge_e": -1.32}]}, "other_charges'_lowest_forms,_with_electrons_at_the_conduction_edge": {"0": {"away_Å": 3.3, "over_this_start,_with_that_move_but_no_barrier_eV": {"r²SCAN": 2.19, "HSE06": 2.56, "DD-PBE0": 3.52, "HISS": 3.38, "HSE06, relaxed": 2.63}}, "−1": {"away_Å": 0.2, "over_this_start,_with_that_move_but_no_barrier_eV": {"r²SCAN": 1.05, "HSE06": 1.47, "DD-PBE0": 1.95, "HISS": 1.89, "HSE06, relaxed": 1.46}}}, "search": "22 relaxations at neighbouring places, 18 NEBs and 24 saddles, some of which may be the same", "hops": [{"hop": "the spare oxide ion moves on", "the_spare's_place_moves,_whichever_O_takes_it,_by_Å": 4.45, "saddles_on_the_way": 2, "film's_change": {"furthest_move": "O by 2.26 Å", "move_over_0.5_Å": "6 O and 1 Zn", "bonds_broken": "2 In–O, 1 Ga–O and 4 Zn–O", "bonds_made": "2 In–O, 1 Ga–O and 3 Zn–O"}, "saddle": {"its_unstable_mode_moves_most": "O", "moving_O's_metals": "Zn at 1.91 Å (4 O), Zn at 2.00 Å (5 O), Zn at 2.00 Å (5 O)", "atoms_within_3.5_Å_of_the_moving_O_xyz": "O 0.00 0.00 0.00; Zn -1.54 -0.82 0.78; Zn 1.73 0.63 -0.77; Zn -0.99 1.38 -1.06; Ga 1.34 -1.96 1.20; O -0.42 0.33 -2.68; O 2.43 -1.33 -0.13; O -0.43 -2.22 1.63; Ga -0.28 -1.51 -2.39; O 0.66 2.63 -0.91; O -1.82 2.53 0.38; Zn 0.06 3.01 0.88; O -0.30 -2.97 -1.31; O -2.96 -1.28 -0.59; Ga 2.15 1.00 2.31; O 2.96 1.34 0.65; O 1.87 -0.83 2.65", "imaginary_wavenumber_cm⁻¹": 92}, "end": {"it_is": "an oxide ion", "its_anions": [{"atom": "O", "its_metals_(and_how_many_O_each_has)": "Zn at 1.98 Å (4 O), Ga at 2.00 Å (5 O), Zn at 2.04 Å (5 O), In at 2.04 Å (5 O)", "Bader_charge_e": -1.31}]}, "end_over_the_start_eV": {"r²SCAN": 0.6, "HSE06": 0.51, "DD-PBE0": 0.46, "HISS": 0.31, "HSE06, relaxed": 0.5}, "barrier_eV": {"r²SCAN": 0.96, "HSE06": 0.88, "DD-PBE0": 0.84, "HISS": 0.72, "HSE06, relaxed": 0.87}, "barrier's_range_across_methods": {"eV": 0.24, "percent_of_their_mean": 28}, "zero-point_change_eV": 0.03, "rates": {"100 °C": {"prefactor_THz": 4.3, "log10_of_the_rate_per_second": {"r²SCAN": -0.3, "HSE06": 0.8, "DD-PBE0": 1.3, "HISS": 3.0, "HSE06, relaxed": 0.9}, "range_in_decades": 3.2}, "250 °C": {"prefactor_THz": 5.6, "log10_of_the_rate_per_second": {"r²SCAN": 3.6, "HSE06": 4.3, "DD-PBE0": 4.6, "HISS": 5.8, "HSE06, relaxed": 4.4}, "range_in_decades": 2.3}, "400 °C": {"prefactor_THz": 6.3, "log10_of_the_rate_per_second": {"r²SCAN": 5.6, "HSE06": 6.2, "DD-PBE0": 6.5, "HISS": 7.4, "HSE06, relaxed": 6.3}, "range_in_decades": 1.8}}}, {"hop": "the spare oxide ion moves on", "the_spare's_place_moves,_whichever_O_takes_it,_by_Å": 5.19, "saddles_on_the_way": 1, "film's_change": {"furthest_move": "O by 2.55 Å", "move_over_0.5_Å": "3 O and 2 Zn", "bonds_broken": "1 In–O, 1 Ga–O and 3 Zn–O", "bonds_made": "1 Ga–O and 3 Zn–O"}, "saddle": {"its_unstable_mode_moves_most": "O", "moving_O's_metals": "Zn at 1.89 Å (4 O), Zn at 1.95 Å (4 O), In at 2.11 Å (5 O), Zn at 2.45 Å (5 O)", "atoms_within_3.5_Å_of_the_moving_O_xyz": "O 0.00 0.00 0.00; Zn 1.20 -0.48 1.38; Zn -1.07 -1.15 -1.16; In -0.66 1.83 -0.82; Zn 2.00 -0.86 -1.13; O -1.69 0.54 -2.16; O 0.49 -1.40 -2.39; O 2.83 0.25 0.31; O 1.29 2.51 -1.25; O 1.03 -2.57 1.67; O -2.30 -2.29 -0.19; O -1.45 -1.62 2.43; O -1.02 3.04 0.83; Zn 2.62 2.13 0.06; O 1.55 0.30 3.10", "imaginary_wavenumber_cm⁻¹": 75}, "end": {"it_is": "an oxide ion", "its_anions": [{"atom": "O", "its_metals_(and_how_many_O_each_has)": "Ga at 1.95 Å (6 O), Zn at 2.01 Å (4 O), Zn at 2.08 Å (5 O), In at 2.19 Å (6 O)", "Bader_charge_e": -1.3}]}, "end_over_the_start_eV": {"r²SCAN": 0.67, "HSE06": 0.66, "DD-PBE0": 0.65, "HISS": 0.58, "HSE06, relaxed": 0.67}, "barrier_eV": {"r²SCAN": 1.08, "HSE06": 1.16, "DD-PBE0": 1.2, "HISS": 1.26, "HSE06, relaxed": 1.16}, "barrier's_range_across_methods": {"eV": 0.18, "percent_of_their_mean": 15}, "zero-point_change_eV": -0.01, "rates": {"100 °C": {"prefactor_THz": 5.2, "log10_of_the_rate_per_second": {"r²SCAN": -1.9, "HSE06": -2.9, "DD-PBE0": -3.5, "HISS": -4.4, "HSE06, relaxed": -3.0}, "range_in_decades": 2.4}, "250 °C": {"prefactor_THz": 4.9, "log10_of_the_rate_per_second": {"r²SCAN": 2.3, "HSE06": 1.5, "DD-PBE0": 1.1, "HISS": 0.5, "HSE06, relaxed": 1.5}, "range_in_decades": 1.7}, "400 °C": {"prefactor_THz": 4.8, "log10_of_the_rate_per_second": {"r²SCAN": 4.6, "HSE06": 4.0, "DD-PBE0": 3.7, "HISS": 3.2, "HSE06, relaxed": 4.0}, "range_in_decades": 1.4}}}], "barriers_of_the_other_hops_that_were_found,_in_r²SCAN_at_the_lower_cutoff_eV": [1.19, 1.72, 1.84, 1.96]}, {"charge": "0", "start": {"it_is": "a peroxide ion", "bonds": ["O–O at 1.505 Å"], "its_anions": [{"atom": "O", "its_metals_(and_how_many_O_each_has)": "Zn at 2.06 Å (4 O), In at 2.16 Å (5 O), Zn at 2.17 Å (5 O)", "Bader_charge_e": -0.74}, {"atom": "O", "its_metals_(and_how_many_O_each_has)": "Zn at 1.94 Å (4 O), Zn at 1.99 Å (5 O)", "Bader_charge_e": -0.67}]}, "other_charges'_lowest_forms,_with_electrons_at_the_conduction_edge": {"−1": {"away_Å": 3.2, "over_this_start,_with_that_move_but_no_barrier_eV": {"r²SCAN": -1.14, "HSE06": -1.09, "DD-PBE0": -1.56, "HISS": -1.49, "HSE06, relaxed": -1.17}}, "−2": {"away_Å": 3.3, "over_this_start,_with_that_move_but_no_barrier_eV": {"r²SCAN": -2.19, "HSE06": -2.56, "DD-PBE0": -3.52, "HISS": -3.38, "HSE06, relaxed": -2.63}}}, "search": "36 relaxations at neighbouring places, 14 NEBs and 21 saddles, some of which may be the same", "hops": [{"hop": "the O–O bond passes to another pair of O", "saddles_on_the_way": 2, "film's_change": {"furthest_move": "O by 2.17 Å", "move_over_0.5_Å": "3 O and 1 Zn", "bonds_broken": "1 In–O and 2 Zn–O", "bonds_made": "1 In–O and 3 Zn–O"}, "saddle": {"its_unstable_mode_moves_most": "O", "bonds": ["O–O at 1.850 Å", "O–O at 1.984 Å"], "its_anions": [{"atom": "O", "its_metals_(and_how_many_O_each_has)": "Zn at 1.93 Å (5 O), Zn at 1.97 Å (5 O), Zn at 2.01 Å (4 O), In at 2.58 Å (5 O)", "Bader_charge_e": -1.01}, {"atom": "O", "its_metals_(and_how_many_O_each_has)": "Zn at 1.87 Å (4 O), Zn at 1.99 Å (4 O), Zn at 2.01 Å (5 O)", "Bader_charge_e": -1.08}, {"atom": "O", "its_metals_(and_how_many_O_each_has)": "In at 2.06 Å (5 O), Zn at 2.23 Å (5 O), Zn at 2.30 Å (5 O)", "Bader_charge_e": -0.67}], "moving_O's_metals": "In at 2.06 Å (5 O), Zn at 2.23 Å (5 O), Zn at 2.30 Å (5 O)", "atoms_within_3.5_Å_of_the_moving_O_xyz": "O 0.00 0.00 0.00; O 0.56 1.67 -0.56; O -0.99 -1.60 0.63; In -1.86 0.86 -0.21; Zn 0.56 -2.08 -0.54; Zn 1.02 0.44 -2.02; O 1.99 -1.28 -1.87; Zn -0.72 -1.91 2.46; O 0.51 2.15 2.35; O -0.81 -2.51 -1.94; O -2.96 -0.44 -1.34; O -2.20 1.96 1.47; Zn -2.35 -2.21 -0.70; Zn 2.47 2.18 -0.21; O -0.53 0.64 -3.23", "imaginary_wavenumber_cm⁻¹": 283}, "end": {"it_is": "a peroxide ion", "bonds": ["O–O at 1.467 Å"], "its_anions": [{"atom": "O", "its_metals_(and_how_many_O_each_has)": "Zn at 1.91 Å (5 O), Zn at 2.04 Å (5 O)", "Bader_charge_e": -0.7}, {"atom": "O", "its_metals_(and_how_many_O_each_has)": "Zn at 1.97 Å (4 O), In at 2.11 Å (5 O)", "Bader_charge_e": -0.71}]}, "end_over_the_start_eV": {"r²SCAN": 0.41, "HSE06": 0.42, "DD-PBE0": 0.43, "HISS": 0.45, "HSE06, relaxed": 0.43}, "barrier_eV": {"r²SCAN": 1.11, "HSE06": 1.52, "DD-PBE0": 1.63, "HISS": 1.86, "HSE06, relaxed": 1.51}, "barrier's_range_across_methods": {"eV": 0.75, "percent_of_their_mean": 49}, "zero-point_change_eV": -0.05, "rates": {"100 °C": {"prefactor_THz": 39.0, "log10_of_the_rate_per_second": {"r²SCAN": -1.4, "HSE06": -7.0, "DD-PBE0": -8.4, "HISS": -11.6, "HSE06, relaxed": -6.8}, "range_in_decades": 10.1}, "250 °C": {"prefactor_THz": 32.0, "log10_of_the_rate_per_second": {"r²SCAN": 2.8, "HSE06": -1.2, "DD-PBE0": -2.2, "HISS": -4.4, "HSE06, relaxed": -1.1}, "range_in_decades": 7.2}, "400 °C": {"prefactor_THz": 29.0, "log10_of_the_rate_per_second": {"r²SCAN": 5.1, "HSE06": 2.1, "DD-PBE0": 1.3, "HISS": -0.5, "HSE06, relaxed": 2.1}, "range_in_decades": 5.6}}}], "barriers_of_the_other_hops_that_were_found,_in_r²SCAN_at_the_lower_cutoff_eV": [1.14, 1.51, 1.53, 1.6, 1.61, 1.62, 1.68], "notes": ["r²SCAN's search also met a minimum 0.15 eV under the start, with the defect 3.9 Å away and 6 of the atoms moved by over 0.5 Å.", "In r²SCAN, HSE06, DD-PBE0, HISS and relaxed HSE06, another charge's lowest form lies under the top of every hop that was found, so it may sooner change its charge in a film that has free electrons. Doing so in place may take more."]}], "note_on_the_runs": "A run of rough relaxations has up to four, with the time of all and the steps of the longest.", "run_times": ["rough r²SCAN relaxations of a search, in our DFT code, 15 runs (169 atoms): 246 to 2,420 s each on 4 vCPUs (AMD EPYC, Intel Xeon).", "rough r²SCAN bands, with their saddles and descents, in our DFT code, 32 runs (169 atoms): 505 to 5,516 s each on 4 vCPUs (AMD EPYC, Intel Xeon).", "r²SCAN saddle search and single point, in our DFT code, 3 runs (169 atoms): 458 to 674 s each on 8 vCPUs (Intel Xeon).", "single points in HSE06, DD-PBE0, HISS, with the search for lower states, in our DFT code, 3 runs (169 atoms): 707 to 743 s each on 16 vCPUs (AMD EPYC).", "HSE06 saddle search and single point, in our DFT code, 3 runs (169 atoms): 640 to 1,322 s each on 16 vCPUs (AMD EPYC, Intel Xeon).", "r²SCAN relaxation and single point, in our DFT code, 3 runs (169 atoms): 200 to 269 s each on 8 vCPUs (AMD EPYC, Intel Xeon).", "single points in HSE06, DD-PBE0, HISS, with the search for lower states, in our DFT code, 3 runs (169 atoms): 41 to 62 s each on one H100.", "HSE06 relaxation and single point, in our DFT code, 3 runs (169 atoms): 22 to 41 s each on one H100.", "the whole cell's rough r²SCAN force constants, by finite differences, in our DFT code, 5 runs (169 atoms): 174 to 215 s each on one H100."]}